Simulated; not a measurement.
{"film": "amorphous In–Ga–Zn oxide (In:Ga:Zn = 2:3:1)", "defect": "an added H₂ molecule", "series": "H₂ molecules in amorphous In–Ga–Zn oxide (In:Ga:Zn = 2:3:1), from site to site", "method": "Plane-wave PAW DFT in our DFT code, at the one k-point (¼, ¼, ¼) and at the film's own fixed lattice. r²SCAN found the structures, with the middle of a smooth cutoff at 330 eV in the searches and then at 540 eV. HSE06, DD-PBE0 and HISS are single points at those structures, at 510 eV. DD-PBE0 has 1/ε∞ = 0.282 of exact exchange, by the film's calculated ε∞, and HISS is a double range-separated hybrid. An even number of electrons was relaxed without spin, and then tested for a lower magnetic state in r²SCAN, but in the hybrids only at saddles with a narrow gap. \"HSE06, relaxed\" is no single point, but has each structure converged again in HSE06. At each charge DFT relaxed starting structures about the site, and for a full shell that stayed there a learned potential proposed more. The lowest form at the site was taken, which needn't be the lowest in the cell. Where hops were searched, it then settled, step by step, into any lower minimum that it reaches with its electrons kept, either over less than 0.2 eV or, if that minimum is no hop away, by a way no higher than its lowest hop. Values are for the settled form unless they say otherwise. Only intact H₂ was searched, and a split pair may lie lower. Its turning is treated as a harmonic vibration, which is crude in a wide void. A hop moves an O or H by over 1.5 Å to another site, or changes what an H is bonded to. It keeps any trapped electrons at every minimum and saddle on its way, and in r²SCAN has a barrier back of at least 0.15 eV. Its barrier is r²SCAN's highest saddle over the start, with no zero-point energy or correction for images. Where it has several, those within 0.1 eV of that one were tested too, and some lower ones, as where its prefactor is large. Its rate adds the waiting time over any of them that lengthens the wait by a quarter or more in some method. An untested one may still be the slowest. A rate is along that one way, and counts no time in any minimum but the start. A hop's end may fall further. A single hop may be undone, so these aren't the activation energies of diffusion. Climbing-image nudged elastic bands (NEBs) ran towards the likeliest neighbouring minima. A saddle was sought at each hump, and any that converged was relaxed down both sides, until saddles, or NEBs with no hump, joined the two ends, or a few rounds had run. The lowest hops found are given, with each sort of end in turn. Rates are from harmonic transition-state theory with quantum modes and no thermal expansion, times Skodje and Truhlar's tunnelling factor for a parabolic barrier. A prefactor is one saddle's rate divided by exp(−barrier/kT), so it includes the zero-point energy, which the barrier leaves out. Every method's rate has r²SCAN's prefactor, in which any other mode within 15 cm⁻¹ of zero counts as 15. The modes are the whole cell's, at the lower cutoff. Structures and charges are r²SCAN's. In, Ga and Zn count as bonded to O within 2.65, 2.35 and 2.5 Å, and to H within 2.45, 2.2 and 2.25. A bond to O is broken or made if it passes that by 0.15 Å on both sides. Coordinates are in Å from the O, the vacant site, the H or the middle of two H.", "film's_making": "The film is modelled by 8 cubic, periodic and stoichiometric cells of 174 atoms, with no surface and no hydrogen of their own. A learned potential cooled each from a melt, at 10 K/ps from 1,900 to 700 K, at no pressure. r²SCAN relaxed the cells to zero pressure, though a cube keeps a shear stress of about 1 GPa, and aged them: it put a vacancy (neutral, and +2) or a proton at each O, or a hydride beside each metal atom, relaxed, undid that and relaxed again, and kept any form that was over 0.04 eV lower with no O–O or metal–metal bond. A wider search can still find lower ones. A sputtered or ALD film isn't made so, and its structure may differ.", "known_errors": "At 34 sites r²SCAN's search was repeated with twice the effort and another seed. Of their 50 lowest barriers, 37 stayed within 0.05 eV. The rest moved by a median of 24%, and three several-fold, mostly as the defect began in another form. At the full cutoff and with opposite finite differences, 12 hops' r²SCAN prefactors moved by 0.08 of a decade (root mean square; 20%), but the harmonic approximation itself wasn't tested. Converged again in cells eight times as large, in r²SCAN at the lower cutoff, 61 barriers moved by 0.10 eV (root mean square; 12% of their mean), and most where the defect rearranges the film widely. Nine more had saddles whose filled level lay over r²SCAN's conduction edge or within 0.3 eV of it, and at least four of those ionised. Even with their electrons kept at the defect, the nine fell by 25% on average (17% in HSE06 at those structures), and two by over 75%. At the same structures, 31 r²SCAN barriers differed in VASP by 0.05 eV (root mean square; 6%). Against the RPA at the same structures, 36 barriers of defects with H were on average 12% lower in r²SCAN, and 7 to 8% in HSE06 and DD-PBE0, while HISS's scattered by 12%. For 24 of bare vacancies, the root mean square difference was 5% in HSE06 and DD-PBE0, 10% in r²SCAN and 14% in HISS.", "lab_check": "We found no measured barrier or rate that is known to be this defect's, so these values are unchecked. Models of films' anneals and transistors' drift that were built on like calculations have missed their tests against measurements.", "cell": {"atoms": "In24 Ga36 Zn12 O102", "side_Å": 12.92, "film's_density_g/cm³": 5.81}, "site": "cell 8, site 99, an O that was chosen beside its cell's widest void", "charges": [{"charge": "0", "start": {"hydrogen_is": "H₂", "hydrogen": [{"nearest_O_Å": 2.368, "other_H_Å": 0.748, "Bader_charge_e": 0.02}, {"nearest_O_Å": 2.565, "other_H_Å": 0.748, "Bader_charge_e": -0.03}]}, "search": "33 relaxations at neighbouring places, 30 NEBs and 43 saddles", "hops": [{"hop": "H₂ moves to another place", "saddles_on_the_way": 1, "H_moves_Å": [2.37, 3.66], "film's_change": {"furthest_move": "O by 0.18 Å"}, "saddle": {"its_unstable_mode_moves_most": "H", "hydrogen": [{"nearest_O_Å": 1.979, "other_H_Å": 0.744, "Bader_charge_e": 0.04}, {"nearest_O_Å": 2.206, "other_H_Å": 0.744, "Bader_charge_e": -0.06}], "atoms_within_3.5_Å_of_the_moving_H_xyz": "H 0.00 0.00 0.00; H -0.38 -0.59 -0.24; O 0.77 2.01 -0.48; O 0.46 0.60 2.26; Ga -0.56 1.82 -1.72; Ga 0.45 2.19 1.35; O -0.96 -2.48 -0.09; O -0.75 0.22 -2.71; In 2.30 -0.47 2.16; O 2.29 -2.07 0.81; O 2.98 1.08 0.87; Zn 0.82 -3.26 0.39; O -2.38 1.96 -1.53; Ga 0.73 -0.64 -3.36", "imaginary_wavenumber_cm⁻¹": 267}, "end": {"hydrogen_is": "H₂", "hydrogen": [{"nearest_O_Å": 2.361, "other_H_Å": 0.743, "Bader_charge_e": 0.01}, {"nearest_O_Å": 2.258, "other_H_Å": 0.743, "Bader_charge_e": -0.02}]}, "end_over_the_start_eV": {"r²SCAN": 0.17, "HSE06": 0.16, "DD-PBE0": 0.15, "HISS": 0.13, "HSE06, relaxed": 0.16}, "barrier_eV": {"r²SCAN": 0.33, "HSE06": 0.29, "DD-PBE0": 0.29, "HISS": 0.26, "HSE06, relaxed": 0.31}, "barrier's_range_across_methods": {"eV": 0.07, "percent_of_their_mean": 25}, "zero-point_change_eV": 0.01, "rates": {"100 °C": {"prefactor_THz": 3.5, "log10_of_the_rate_per_second": {"r²SCAN": 8.1, "HSE06": 8.6, "DD-PBE0": 8.7, "HISS": 9.1, "HSE06, relaxed": 8.4}, "range_in_decades": 1.0, "H's_rate_over_D's": 1.4}, "250 °C": {"prefactor_THz": 3.8, "log10_of_the_rate_per_second": {"r²SCAN": 9.4, "HSE06": 9.7, "DD-PBE0": 9.8, "HISS": 10.1, "HSE06, relaxed": 9.6}, "range_in_decades": 0.7, "H's_rate_over_D's": 1.4}, "400 °C": {"prefactor_THz": 4.0, "log10_of_the_rate_per_second": {"r²SCAN": 10.1, "HSE06": 10.4, "DD-PBE0": 10.4, "HISS": 10.7, "HSE06, relaxed": 10.3}, "range_in_decades": 0.6, "H's_rate_over_D's": 1.4}}}, {"hop": "from H₂ to one H on metal and a hydroxyl", "saddles_on_the_way": 1, "H_moves_Å": [0.52, 2.0], "film's_change": {"furthest_move": "Ga by 1.10 Å", "move_over_0.5_Å": "1 Ga and 1 O", "bonds_broken": "2 In–O and 1 Ga–O"}, "saddle": {"its_unstable_mode_moves_most": "H", "hydrogen": [{"nearest_O_Å": 2.21, "its_metals": "Ga at 1.79 Å (4 O)", "other_H_Å": 1.009, "Bader_charge_e": -0.43}, {"nearest_O_Å": 1.205, "next_O_Å": 2.41, "between_those_O_Å": 2.79, "nearest_O's_metals": "Ga at 1.88 Å (4 O), In at 2.20 Å (5 O), In at 2.37 Å (6 O)", "other_H_Å": 1.009, "Bader_charge_e": 0.43}], "atoms_within_3.5_Å_of_the_moving_H_xyz": "H 0.00 0.00 0.00; H -0.01 -0.74 0.69; O 0.00 0.77 -0.92; Ga -1.73 -1.13 0.38; Ga 1.83 0.61 -1.34; O -2.21 0.59 0.76; O -1.46 -1.89 -1.27; In -1.75 2.07 -0.59; O 1.04 1.72 1.98; In -0.55 -0.68 -2.71; O 1.56 -0.99 -2.25; O 3.09 0.67 -0.04; O -1.42 -2.50 1.66; Ga 2.74 0.94 1.77", "imaginary_wavenumber_cm⁻¹": 667}, "end": {"hydrogen_is": "one H on metal and a hydroxyl", "hydrogen": [{"nearest_O_Å": 2.572, "its_metals": "Ga at 1.55 Å (3 O)", "other_H_Å": 2.243, "Bader_charge_e": -0.39}, {"nearest_O_Å": 0.997, "next_O_Å": 1.71, "between_those_O_Å": 2.69, "nearest_O's_metals": "Ga at 1.88 Å (4 O), In at 2.23 Å (5 O)", "other_H_Å": 2.243, "Bader_charge_e": 0.62}]}, "end_over_the_start_eV": {"r²SCAN": 0.33, "HSE06": 0.22, "DD-PBE0": 0.21, "HISS": 0.17, "HSE06, relaxed": 0.23}, "barrier_eV": {"r²SCAN": 0.87, "HSE06": 0.85, "DD-PBE0": 0.86, "HISS": 0.91, "HSE06, relaxed": 0.87}, "barrier's_range_across_methods": {"eV": 0.06, "percent_of_their_mean": 7}, "zero-point_change_eV": 0.0, "rates": {"100 °C": {"prefactor_THz": 3.4, "log10_of_the_rate_per_second": {"r²SCAN": 0.8, "HSE06": 1.1, "DD-PBE0": 1.0, "HISS": 0.2, "HSE06, relaxed": 0.8}, "range_in_decades": 0.8, "H's_rate_over_D's": 2.2}, "250 °C": {"prefactor_THz": 2.1, "log10_of_the_rate_per_second": {"r²SCAN": 4.0, "HSE06": 4.2, "DD-PBE0": 4.1, "HISS": 3.6, "HSE06, relaxed": 4.0}, "range_in_decades": 0.6, "H's_rate_over_D's": 2.0}, "400 °C": {"prefactor_THz": 1.5, "log10_of_the_rate_per_second": {"r²SCAN": 5.7, "HSE06": 5.8, "DD-PBE0": 5.8, "HISS": 5.4, "HSE06, relaxed": 5.7}, "range_in_decades": 0.5, "H's_rate_over_D's": 1.9}}}, {"hop": "from H₂ to one H on metal and a hydroxyl", "saddles_on_the_way": 1, "H_moves_Å": [1.84, 1.85], "film's_change": {"furthest_move": "O by 0.52 Å", "move_over_0.5_Å": "1 O", "bonds_broken": "1 In–O", "bonds_made": "1 Ga–O"}, "saddle": {"its_unstable_mode_moves_most": "H", "hydrogen": [{"nearest_O_Å": 1.186, "next_O_Å": 3.06, "between_those_O_Å": 3.4, "nearest_O's_metals": "Ga at 1.89 Å (4 O), Zn at 1.94 Å (4 O), Zn at 2.08 Å (4 O)", "other_H_Å": 1.07, "Bader_charge_e": 0.43}, {"nearest_O_Å": 2.157, "its_metals": "Ga at 2.01 Å (4 O)", "other_H_Å": 1.07, "Bader_charge_e": -0.45}], "atoms_within_3.5_Å_of_the_moving_H_xyz": "H 0.00 0.00 0.00; H -0.37 0.70 0.72; O -0.03 -1.12 -0.38; Ga -1.38 -1.03 0.93; Zn 1.76 -2.05 0.11; Zn -0.17 -1.49 -2.28; O -2.92 0.08 0.93; O -1.01 -1.01 2.79; O 1.44 1.90 2.09; O 0.11 1.41 -2.94; O 1.69 -0.94 -2.67; O 3.19 -0.82 0.54; In 0.31 0.67 3.31", "imaginary_wavenumber_cm⁻¹": 1222}, "end": {"hydrogen_is": "one H on metal and a hydroxyl", "hydrogen": [{"nearest_O_Å": 0.97, "next_O_Å": 2.48, "between_those_O_Å": 2.73, "nearest_O's_metals": "Ga at 1.98 Å (4 O), Zn at 1.99 Å (4 O), Zn at 2.19 Å (4 O)", "other_H_Å": 2.087, "Bader_charge_e": 0.59}, {"nearest_O_Å": 2.377, "its_metals": "Ga at 1.64 Å (4 O), In at 2.13 Å (5 O)", "other_H_Å": 2.087, "Bader_charge_e": -0.46}]}, "end_over_the_start_eV": {"r²SCAN": 0.41, "HSE06": 0.39, "DD-PBE0": 0.4, "HISS": 0.53, "HSE06, relaxed": 0.4}, "barrier_eV": {"r²SCAN": 1.12, "HSE06": 1.11, "DD-PBE0": 1.12, "HISS": 1.22, "HSE06, relaxed": 1.12}, "barrier's_range_across_methods": {"eV": 0.11, "percent_of_their_mean": 9}, "zero-point_change_eV": -0.05, "rates": {"100 °C": {"prefactor_THz": 88.0, "log10_of_the_rate_per_second": {"r²SCAN": -1.2, "HSE06": -1.0, "DD-PBE0": -1.2, "HISS": -2.5, "HSE06, relaxed": -1.1}, "range_in_decades": 1.4, "H's_rate_over_D's": 5.1}, "250 °C": {"prefactor_THz": 25.0, "log10_of_the_rate_per_second": {"r²SCAN": 2.6, "HSE06": 2.7, "DD-PBE0": 2.6, "HISS": 1.7, "HSE06, relaxed": 2.6}, "range_in_decades": 1.0, "H's_rate_over_D's": 3.1}, "400 °C": {"prefactor_THz": 13.0, "log10_of_the_rate_per_second": {"r²SCAN": 4.7, "HSE06": 4.8, "DD-PBE0": 4.7, "HISS": 4.0, "HSE06, relaxed": 4.8}, "range_in_decades": 0.8, "H's_rate_over_D's": 2.5}}}]}], "note_on_the_runs": "A run of rough relaxations has up to four, with the time of all and the steps of the longest.", "run_times": ["rough r²SCAN relaxations of a search, in our DFT code, 9 runs (176 atoms): 105 to 1,054 s each on 4 vCPUs (AMD EPYC, Intel Xeon).", "rough r²SCAN bands, with their saddles and descents, in our DFT code, 30 runs (176 atoms): 409 to 7,936 s each on 4 vCPUs (AMD EPYC, Intel Xeon).", "r²SCAN saddle search and single point, in our DFT code, 3 runs (176 atoms): 230 to 931 s each on 8 vCPUs (AMD EPYC, Intel Xeon).", "single points in HSE06, DD-PBE0, HISS, with the search for lower states, in our DFT code, 6 runs (176 atoms): 42 to 55 s each on one H100.", "HSE06 saddle search and single point, in our DFT code, 3 runs (176 atoms): 39 to 47 s each on one H100.", "r²SCAN relaxation and single point, in our DFT code, 3 runs (176 atoms): 193 to 724 s each on 8 vCPUs (AMD EPYC, Intel Xeon).", "HSE06 relaxation and single point, in our DFT code, 3 runs (176 atoms): 27 to 43 s each on one H100.", "the whole cell's rough r²SCAN force constants, by finite differences, in our DFT code, 4 runs (176 atoms): 214 to 279 s each on one H100."]}